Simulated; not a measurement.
{"formula": "VMnAs2", "space_group": "Pnnm", "property": "plasma frequency and Fermi velocity", "method": {"name": "r²SCAN", "program": "The DFT code and BoltzTraP2 26.3.1", "known_error": "In our tests on 28 metals, its plasma frequencies missed the measured ones by 13% in the median and were mostly too high, most of all in the magnets Fe and FeSn, at 1.7 and 2.6 times the measured."}, "notes": ["BoltzTraP2 interpolated the bands from 630 irreducible k-points. The sums over the Fermi surface are at 300 K, without spin–orbit coupling. The plasma frequency is Drude's, unscreened. All electrons are taken to have one mean free path λ, which isn't calculated. Correlations that make electrons heavier are left out.", "These are the figures of the magnetic order that is given, and can change much with that order.", "The remaining notes are on the crystal's structure and ground state.", "r²SCAN can give a metal moments that are too large, or that the real one lacks, and can choose the wrong order."], "values": {"plasma_frequency_eV": 3.08, "rms_fermi_velocity_1e5_m_per_s": 3.78, "resistivity_times_mean_free_path_1e-16_ohm_m2": 21.7, "lowest_plasma_frequency_eV": 2.87, "highest_plasma_frequency_eV": 3.46, "resistivity_times_mean_free_path_along_best_axis_1e-16_ohm_m2": 16.8, "resistivity_times_mean_free_path_along_worst_axis_1e-16_ohm_m2": 25.5, "spin_polarisation_of_current_percent": -33}, "structure": {"cell": {"a": 5.84, "b": 6.53, "c": 3.563}, "sites": [["V", "2a", 0, 0, 0], ["Mn", "2d", 0, 0.5, 0.5], ["As", "4g", 0.2453, 0.3292, 0]], "relaxed_in": "r²SCAN", "starting_structure": "a guess, made by putting other elements into another crystal's structure, and relaxing or resizing it with learned potentials"}, "ground_state": {"method": "r²SCAN", "program": "dft", "energy_above_hull_meV_per_atom": 9, "magnetic_order": "ferromagnetic"}, "notes_on_the_results": {"notes": ["The plasma frequency is 3.46 eV along a, 2.88 along c and 2.87 along b, with a root mean square of 3.08.", "The resistivity times λ is 16.8 × 10⁻¹⁶ Ω m² along a, 25.1 along c and 25.5 along b, with a harmonic mean of 21.7.", "The mean plasma frequency is 1.78 eV for the majority spin and 2.52 eV for the minority spin, which add in squares. In these sums the two spins have 0.26 and 0.17 states per eV and atom, with root-mean-square velocities of 2.80 and 4.96 × 10⁵ m/s. With one relaxation time, the current's spin polarisation is 33%, in favour of the minority spin."]}, "run_times": {"this_property": ["r²SCAN single point with band energies, 5 runs (8 atoms, 660 k-points, spin-polarised): from 17 s (bands at 105 k-points) to 26 s (bands at 630 k-points) on 16 vCPUs (AMD EPYC), summing to 1.8 min.", "BoltzTraP2, band interpolation and Boltzmann transport, 3 runs (8 atoms, 8 bands): from 4 s (252 irreducible k-points) to 8 s (630 irreducible k-points) on 4 vCPUs (AMD EPYC), summing to 18 s.", "Together these used 29 vCPU-minutes."]}}